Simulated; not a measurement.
{"formula": "Ge3O4", "space_group": "P4_2/mbc", "property": "lattice thermal conductivity", "of": {"temperature_K": 300}, "method": {"name": "the phonons' Boltzmann equation with three-phonon, four-phonon and isotope scattering, and wave-like tunnelling between branches, on forces from r²SCAN", "program": "The DFT code, phono3py 4.13 and FourPhonon 1.3, with our own scripts for the force constants", "known_error": "In our test of r²SCAN near 300 K on 44 crystals that are bonded in three dimensions, it lay typically 13% above single crystals' measured values and 50% above polycrystals', and one in ten was off by a factor of 2."}, "notes": ["The conductivity is a mean over directions, for the perfect lattice as it is at 0 K, whether or not that survives to this temperature.", "The force constants were fitted to the forces in 50 randomly displaced supercells, with Born charges found by perturbation theory with r²SCAN.", "The strongest bonds set the cubic forces' share, which says little of a loosely held atom.", "The carriers' medians are weighted by the heat that each mode carries, and that of the free path needn't be the product of the other two. These medians follow whichever modes still carry the heat, so more scattering can raise them.", "Branches are counted from the lowest at each wavevector.", "The phonons' mesh has 225 wavevectors, and a listed mode's share of the heat is that of all its equivalent wavevectors together. The modes nearest Γ also stand for the longer waves that the mesh misses, so their shares, and those of the lowest frequencies, depend on the mesh.", "Tunnelling between branches is in the conductivity, and is left out of the shares of the heat and of the medians.", "An element's sites are numbered in the order in which the structure lists them.", "Wavevectors q are in the reciprocal axes of the conventional cell.", "The remaining notes are on the crystal's structure and ground state.", "The gap in r²SCAN is typically 20 to 30% too narrow, by our tests."], "caution": "The crystal's structure or ground state is in some doubt; see the notes after the results.", "values": {"conductivity_W_per_m_K": 9.6, "conductivity_by_axis_W_per_m_K": {"a": 7.2, "b": 7.2, "c": 14}, "isotopically_pure_conductivity_W_per_m_K": 9.8, "conductivity_in_100_nm_grains_W_per_m_K": 5.3, "conductivity_by_axis_within_one_100_nm_grain_W_per_m_K": {"a": 4.0, "b": 4.0, "c": 8.1}, "frequency_below_which_heat_is_carried_in_100_nm_grains_cm-1": {"50%": 66, "90%": 277}, "percent_of_heat_by_the_lowest_three_branches_in_100_nm_grains": 59, "lattice_thermal_diffusivity_mm2_per_s": 3.9, "isochoric_heat_capacity_MJ_per_m3_K": 2.46, "heat_carriers": {"median_free_path_nm": 82, "median_speed_km_per_s": 2.9, "median_lifetime_ps": 27, "percent_of_heat_capacity_that_carries_half_the_heat": 0.72}, "frequency_below_which_heat_is_carried_cm-1": {"50%": 51, "90%": 178}, "percent_of_heat_by_frequency_cm-1": {"0 to 50": 48, "50 to 100": 37, "100 to 150": 4, "150 to 200": 3, "200 to 250": 2, "250 to 300": 2, "over 300": 5}, "percent_of_heat_by_branch": {"1": 30, "2": 23, "3": 23, "4": 4, "5": 3, "6": 1, "7 to 84": 17}, "modes_that_carry_the_most_heat": [{"branch": 3, "at": "q = (1/5, 0, 1/9)", "equivalent_wavevectors": 8, "frequency_cm-1": 54, "speed_km_per_s": 5.1, "lifetime_ps": 34, "percent_of_heat": 6.3}, {"branch": 3, "at": "q = (0, 0, 1/9)", "equivalent_wavevectors": 2, "frequency_cm-1": 44, "speed_km_per_s": 6.3, "lifetime_ps": 95, "percent_of_heat": 6.0}, {"branch": 3, "at": "q = (1/5, 0, 0)", "equivalent_wavevectors": 4, "frequency_cm-1": 36, "speed_km_per_s": 4.2, "lifetime_ps": 50, "percent_of_heat": 4.0}, {"branch": 1, "at": "q = (1/5, 0, 1/9)", "equivalent_wavevectors": 8, "frequency_cm-1": 33, "speed_km_per_s": 3.0, "lifetime_ps": 60, "percent_of_heat": 3.7}, {"branch": 1, "at": "q = (1/5, 0, 0)", "equivalent_wavevectors": 4, "frequency_cm-1": 23, "speed_km_per_s": 2.7, "lifetime_ps": 100, "percent_of_heat": 3.3}, {"branch": 1, "at": "q = (2/5, 1/5, 1/9)", "equivalent_wavevectors": 16, "frequency_cm-1": 41, "speed_km_per_s": 3.4, "lifetime_ps": 27, "percent_of_heat": 3.2}, {"branch": 2, "at": "q = (1/5, 0, 1/9)", "equivalent_wavevectors": 8, "frequency_cm-1": 34, "speed_km_per_s": 3.1, "lifetime_ps": 43, "percent_of_heat": 2.9}, {"branch": 1, "at": "q = (1/5, 1/5, 1/9)", "equivalent_wavevectors": 8, "frequency_cm-1": 23, "speed_km_per_s": 2.5, "lifetime_ps": 72, "percent_of_heat": 2.9}], "heat_capacity_weighted_anharmonic_linewidth_percent_of_frequency": 1.9, "cubic_forces_at_classical_thermal_displacements_percent_of_harmonic": 14, "four_phonon_percent_of_heat_carrying_phonons_scattering": 5, "tunnelling_percent_of_conductivity": 5}, "structure": {"cell": {"a": 8.042, "c": 5.641}, "sites": [["Ge", "4d", 0, 0.5, 0.25], ["Ge", "8h", 0.148, 0.1674, 0], ["O", "8g", 0.3317, 0.8317, 0.25], ["O", "8h", 0.1023, 0.6203, 0]], "relaxed_in": "r²SCAN", "starting_structure": "a guess, made by putting other elements into another crystal's structure, and relaxing or resizing it with learned potentials"}, "ground_state": {"method": "r²SCAN", "program": "dft", "energy_above_hull_meV_per_atom": 100, "magnetic_order": "none"}, "notes_on_the_results": {"notes": ["The conductivity would be 5% higher without four-phonon scattering, and unchanged in the relaxation-time approximation.", "Our own correction for the longest sound waves, which phono3py's mesh samples poorly, gives 15% of the conductivity.", "The grains' walls are taken to scatter every phonon. The conductivity in grains includes 0.48 W/(m K) of tunnelling, which was calculated again with the walls' scattering added to the modes' widths. The values by axis within one grain include tunnelling.", "Tunnelling isn't calculated again for the mean values without four-phonon scattering and with one isotope of each element, but is held at 0.49 W/(m K).", "By the fitted force constants, the lowest optical mode at Γ is 78 cm⁻¹, moving the atoms mostly along c, with 88% of its kinetic energy on Ge (82% on Ge2) and 12% on O (11% on O1); and the lowest mode of the waves that double the cell, at M, is 34 cm⁻¹, moving the atoms mostly perpendicular to c, with 78% of its kinetic energy on Ge (46% on Ge2 and 33% on Ge1) and 22% on O (12% on O2). Under 40 cm⁻¹ the fit can be off by tens of cm⁻¹, and can hide a weak instability. A mode can be low because its atoms are heavy, so these shares needn't show which atom is held most loosely.", "A separate calculation of its harmonic spectrum, by frozen waves, found no imaginary mode at its own wavevectors.", "The remaining notes are on the crystal's structure and ground state.", "The crystal's relaxation began in space group Pbam with 28 atoms in the primitive cell, and ended within 0.03 Å of the higher symmetry of space group P4_2/mbc.", "Learned potentials relaxed some other structures of this formula and put them higher, and DFT didn't calculate them, so one may still be lower."]}, "run_times": {"this_property": ["Drawing of randomly displaced supercells: 2 s on 4 vCPUs (AMD EPYC).", "r²SCAN single point, 54 runs: from 9 s (84 atoms, 4 k-points) to 54 s (140 atoms, 2×2×2 k-mesh) on 16 vCPUs (AMD EPYC), summing to 18 min.", "r²SCAN DFPT permittivity and Born charges with their ground state (28 atoms, 48 k-points, further k-points of its own for the field's response): 26 s on 16 vCPUs (AMD EPYC).", "phono3py and FourPhonon, phonon Boltzmann transport with three-phonon scattering and randomly sampled four-phonon processes, after a fit of force constants to given forces (28 atoms, 225 three-phonon q-points): 3.3 min on 16 vCPUs (AMD EPYC).", "Together these used 5.8 vCPU-hours."]}}